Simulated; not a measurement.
{"series": "Thermal ALD from MoO2I2 and O2 and then H2", "what_changes": "the film or its face", "about": "These values are gathered from the members' own records, and the series may have further members that aren't given here. A pair of members is compared in the methods that have both. The methods disagree on it if two put it in opposite orders, each by more than any stated margin, and it's otherwise too close to tell if one is within that margin. Signs are counted likewise. A percentage is null where the mean size is within the margin. Agreement between methods doesn't show that they're right.", "quantities": [{"quantity": "the lowest temperature at which the film grows, limited or not, in K", "methods_and_checks": ["Our own mean-field simulations of thermal ALD on one face of the film, every 25 °C from 50 to 650 °C, with rate constants from plane-wave DFT: rev-vdW-DF2's structures and vibrations, and each functional's single points. Doses are 10 Pa of the precursor for 2 s and 100 Pa of each co-reactant for 10 s. optB88-vdW is close kin to rev-vdW-DF2, and RPBE has no dispersion, which can give a molecule a false barrier to landing. The model has only the film's own surface and buries free carbon only where a quantity says so, so it can miss the decomposition that ends a real window. It assumes that by-products never return, so that an uphill cycle can run, that a dose of Si or B limits itself, and that just one layer of a compound film can react in a cycle, and mixes freely. It also assumes that H and a co-reactant's own species don't crowd the precursor's, though in DFT's layers they do. Many windows rest on that, so a note gives rev-vdW-DF2's value with shared crowding where it differs. Each cycle has its own list of steps, whose choice can change a carbon-bearing precursor's growth hundreds of times, and decide whether there is any. A full layer can jam, since a step's products need their whole size in it, which can give a false lack of growth. Growth can be very sensitive to those sizes: making one residue 7% smaller cut one cycle's a hundredfold, and giving fragments that differ only in H their own sizes, in place of one, moved some onsets by over 200 K, in several functionals alike. Growth counts as the film's where it's near its composition, the precursor doesn't go on depositing with its residues, and no one foreign solid stays favoured, with over one atom a nm² of its foreign elements on the face, through all the doses (in unlimited growth, the precursor's) of the last cycle, or of most of the last ones where they swing. One usually is after some dose, so a real film may be impure. Growth doesn't count as self-limited where a longer dose of the precursor, or of a co-reactant with Al or Zn, was found to raise the deposit steeply, to several layers. All four functionals put every checked deposition from a halide, a carbonyl or RuO4 too far uphill, by about half of its enthalpy's mean size, so a lack of growth, or etching, may be false even where they agree. This model missed our pass mark against published processes (70% of each outcome right, and temperatures within 50 K, better than guessing their median and 75% in order). So did an earlier version, whose cases guided its changes. It ran at its own doses, on flat faces, and is fitted to no case, but wasn't built blind to any. Growth counted, self-limited or not, at any temperature that the paper tried, unless one foreign solid stayed favoured. The figures are rev-vdW-DF2's. Its new cases are too few for a pass. Of 6 processes that grew the metal, it grew it in 3, but all of those are just old cases with one more dose. In 6 that grew an oxide or a nitride, it grew no metal, but nothing else either. For 7 precursors, its temperatures of decomposition were a mean 219 K from the published ones (42% of the absolute temperature; +162 K with its sign), or 120 K (23%; +40 K) if their carbon can become graphite, against 85 K for guessing their median. Many of the published ones are only upper bounds, and one is disputed. On the old cases, which are no test of the changes, it grew the metal in 19 of the 24 that did (RPBE in 4, and rev-vdW-DF2 in 2 if every adsorbate crowds every other), and wrongly in 3 of the 11 that didn't. It was off by 78 K (16%; +58 K) in 18 lowest reported temperatures of growth, against 47 K for guessing, and by 267 K (50%; +255 K) in 8 of decomposition, or 126 K (24%; +37 K) with graphite, against 86 K. Temperatures outside 50 to 650 °C count as those ends, and without graphite 9 of the 15 precursors didn't decompose below 650 °C. Most of the processes that grew the metal burn the ligands of Ru, Rh or Ir, and none confirms the model's growth from a chloride, or of a silicide or an aluminide. The model also missed our pass mark on published processes for Co, Cu, Ni, Pt, W and four nitrides, with no silicide or aluminide among them. They were listed beforehand, but the model was then changed after runs on closely related cycles, and a few weren't calculated. In rev-vdW-DF2 it grew the metal in 13 of 15 that did (7 if every adsorbate crowds every other, and 4 in RPBE), though two of those were only a Cu precursor's own decomposition. The count stayed at 13 until more of nitrogen's steps were added, which made it 14, but that came after these results had been seen, so the gain is no test. It grew the metal in just 2 of 12 more that had been set aside as poorer tests. It grew a conducting nitride in 2 of 10 that did, and only from 450 °C. Of 28 that gave an oxide, another nitride or nothing, it wrongly grew the conductor in 11 (4 with that crowding), and nothing in 14. With O₂ or O₃ as the only co-reactant, all 12 processes of Co, Cu, Ni and W really gave oxides, but it gave the metal in 7. It was off by a mean 122 K (23% of the absolute temperature; +89 K with its sign) in 11 lowest reported temperatures of growth, most of all on the nitrides, against 79 K for guessing their median. In 11 temperatures of decomposition, many only bounds and none on Cu or Ni, it was off by 264 K (51%; +264 K), or 135 K (26%; +84 K) with graphite, against 66 K. Those figures count as 650 °C the 2 that didn't grow below that, and the 7 that didn't decompose (1 with graphite)."], "members": [{"member": "Mo(110)", "note": "None up to 923 K in rev-vdW-DF2, r²SCAN+rVV10, optB88-vdW and RPBE. In rev-vdW-DF2 MoO2I2's dose is over 10,000 times its vapour pressure at 50 to 75 °C, so it would probably just condense there. The model doesn't let it, so any growth there may be false. Near or below the simulated amounts of O*, DFT's layers rebuild the face or react, so their saturation is unsure, and a real face may go on reacting."}, {"member": "Mo(111)", "note": "None up to 923 K in rev-vdW-DF2 and RPBE. MoO2 or MoO2I or MoO3 leaves as fast as its vapour pressure in the model allows at 500 to 550 and 625 to 650 °C in rev-vdW-DF2; 550 °C in r²SCAN+rVV10; 525 to 650 °C in optB88-vdW; 325 to 350 and 625 to 650 °C in RPBE. That rate is an upper bound, and the pressure can be several powers of ten off, so any etching, onset or end of growth there is unsure. In rev-vdW-DF2 MoO2I2's dose is over 10,000 times its vapour pressure at 50 to 75 °C, so it would probably just condense there. The model doesn't let it, so any growth there may be false. At 400 °C in r²SCAN+rVV10 the cycles don't settle, but swing, and their mean is given. Such swings need the model's uniform layer, and may not be real. Up to 400 °C the film is etched as MoO3 in only some functionals (325 to 400 °C in RPBE), so that may be their error. At 325 °C that gas's vapour pressure is about 1e-17 Pa in rev-vdW-DF2, 1e-21 Pa in r²SCAN+rVV10, 1e-19 Pa in optB88-vdW and 1e-6 Pa in RPBE. In rev-vdW-DF2 at 300 to 650 °C the cycles leave over 1.5 units of adsorbed oxide on each nm². Its crowding is from DFT's layers, which from 5 or 6 units a nm² are two storeys of linked oxide, so a real face may go on oxidising. Those curves are unsure among O*, and any oxyhalides keep their footprints. Near or below the simulated amounts of O*, DFT's layers rebuild the face or react, so their saturation is unsure, and a real face may go on reacting.", "r²SCAN+rVV10": 748.0, "optB88-vdW": 898.0}, {"member": "Mo(321)", "note": "None up to 923 K in optB88-vdW and RPBE. In RPBE it may lie at a temperature above 673 K whose equations couldn't be integrated. With shared crowding, none. The cycles already deposit from 798 K in rev-vdW-DF2 (solid MoO2), 823 K in r²SCAN+rVV10 (solid MoO2) and 873 K in optB88-vdW (solid MoO2), and only the favouring of that solid keeps this from counting. How much of it would form wasn't calculated. In the model all sites are alike, and each fragment and top has the best place that was found, so on this face every site can act as the step's edge, and the terraces have no paths of their own. MoO3 leaves as fast as its vapour pressure in the model allows at 650 °C in rev-vdW-DF2; 350 °C in RPBE. That rate is an upper bound, and the pressure can be several powers of ten off, so any etching, onset or end of growth there is unsure. In rev-vdW-DF2 MoO2I2's dose is over 10,000 times its vapour pressure at 50 to 75 °C, so it would probably just condense there. The model doesn't let it, so any growth there may be false. Up to 400 °C the film is etched as MoO3 in only some functionals (350 °C in RPBE), so that may be their error. At 350 °C that gas's vapour pressure is about 1e-16 Pa in rev-vdW-DF2, 1e-20 Pa in r²SCAN+rVV10, 1e-17 Pa in optB88-vdW and 1e-5 Pa in RPBE. Near or below the simulated amounts of O*, DFT's layers rebuild the face or react, so their saturation is unsure, and a real face may go on reacting.", "rev-vdW-DF2": 873.0, "r²SCAN+rVV10": 923.0}]}, {"quantity": "the lowest temperature at which the precursor by itself goes on depositing its metal, or a carbide, nitride, oxide or phosphide of it, in K", "methods_and_checks": ["Our own mean-field simulations of thermal ALD on one face of the film, every 25 °C from 50 to 650 °C, with rate constants from plane-wave DFT: rev-vdW-DF2's structures and vibrations, and each functional's single points. Doses are 10 Pa of the precursor for 2 s and 100 Pa of each co-reactant for 10 s. optB88-vdW is close kin to rev-vdW-DF2, and RPBE has no dispersion, which can give a molecule a false barrier to landing. The model has only the film's own surface and buries free carbon only where a quantity says so, so it can miss the decomposition that ends a real window. It assumes that by-products never return, so that an uphill cycle can run, that a dose of Si or B limits itself, and that just one layer of a compound film can react in a cycle, and mixes freely. It also assumes that H and a co-reactant's own species don't crowd the precursor's, though in DFT's layers they do. Many windows rest on that, so a note gives rev-vdW-DF2's value with shared crowding where it differs. Each cycle has its own list of steps, whose choice can change a carbon-bearing precursor's growth hundreds of times, and decide whether there is any. A full layer can jam, since a step's products need their whole size in it, which can give a false lack of growth. Growth can be very sensitive to those sizes: making one residue 7% smaller cut one cycle's a hundredfold, and giving fragments that differ only in H their own sizes, in place of one, moved some onsets by over 200 K, in several functionals alike. Growth counts as the film's where it's near its composition, the precursor doesn't go on depositing with its residues, and no one foreign solid stays favoured, with over one atom a nm² of its foreign elements on the face, through all the doses (in unlimited growth, the precursor's) of the last cycle, or of most of the last ones where they swing. One usually is after some dose, so a real film may be impure. Growth doesn't count as self-limited where a longer dose of the precursor, or of a co-reactant with Al or Zn, was found to raise the deposit steeply, to several layers. All four functionals put every checked deposition from a halide, a carbonyl or RuO4 too far uphill, by about half of its enthalpy's mean size, so a lack of growth, or etching, may be false even where they agree. This model missed our pass mark against published processes (70% of each outcome right, and temperatures within 50 K, better than guessing their median and 75% in order). So did an earlier version, whose cases guided its changes. It ran at its own doses, on flat faces, and is fitted to no case, but wasn't built blind to any. Growth counted, self-limited or not, at any temperature that the paper tried, unless one foreign solid stayed favoured. The figures are rev-vdW-DF2's. Its new cases are too few for a pass. Of 6 processes that grew the metal, it grew it in 3, but all of those are just old cases with one more dose. In 6 that grew an oxide or a nitride, it grew no metal, but nothing else either. For 7 precursors, its temperatures of decomposition were a mean 219 K from the published ones (42% of the absolute temperature; +162 K with its sign), or 120 K (23%; +40 K) if their carbon can become graphite, against 85 K for guessing their median. Many of the published ones are only upper bounds, and one is disputed. On the old cases, which are no test of the changes, it grew the metal in 19 of the 24 that did (RPBE in 4, and rev-vdW-DF2 in 2 if every adsorbate crowds every other), and wrongly in 3 of the 11 that didn't. It was off by 78 K (16%; +58 K) in 18 lowest reported temperatures of growth, against 47 K for guessing, and by 267 K (50%; +255 K) in 8 of decomposition, or 126 K (24%; +37 K) with graphite, against 86 K. Temperatures outside 50 to 650 °C count as those ends, and without graphite 9 of the 15 precursors didn't decompose below 650 °C. Most of the processes that grew the metal burn the ligands of Ru, Rh or Ir, and none confirms the model's growth from a chloride, or of a silicide or an aluminide. The model also missed our pass mark on published processes for Co, Cu, Ni, Pt, W and four nitrides, with no silicide or aluminide among them. They were listed beforehand, but the model was then changed after runs on closely related cycles, and a few weren't calculated. In rev-vdW-DF2 it grew the metal in 13 of 15 that did (7 if every adsorbate crowds every other, and 4 in RPBE), though two of those were only a Cu precursor's own decomposition. The count stayed at 13 until more of nitrogen's steps were added, which made it 14, but that came after these results had been seen, so the gain is no test. It grew the metal in just 2 of 12 more that had been set aside as poorer tests. It grew a conducting nitride in 2 of 10 that did, and only from 450 °C. Of 28 that gave an oxide, another nitride or nothing, it wrongly grew the conductor in 11 (4 with that crowding), and nothing in 14. With O₂ or O₃ as the only co-reactant, all 12 processes of Co, Cu, Ni and W really gave oxides, but it gave the metal in 7. It was off by a mean 122 K (23% of the absolute temperature; +89 K with its sign) in 11 lowest reported temperatures of growth, most of all on the nitrides, against 79 K for guessing their median. In 11 temperatures of decomposition, many only bounds and none on Cu or Ni, it was off by 264 K (51%; +264 K), or 135 K (26%; +84 K) with graphite, against 66 K. Those figures count as 650 °C the 2 that didn't grow below that, and the 7 that didn't decompose (1 with graphite)."], "members": [{"member": "Mo(110)", "note": "None up to 923 K in rev-vdW-DF2, r²SCAN+rVV10, optB88-vdW and RPBE. In rev-vdW-DF2 MoO2I2's dose is over 10,000 times its vapour pressure at 50 to 75 °C, so it would probably just condense there. The model doesn't let it, so any growth there may be false. Near or below the simulated amounts of O*, DFT's layers rebuild the face or react, so their saturation is unsure, and a real face may go on reacting."}, {"member": "Mo(111)", "note": "None up to 923 K in RPBE. MoO2I or MoO3 leaves as fast as its vapour pressure in the model allows at 550 and 650 °C in rev-vdW-DF2; 550 to 650 °C in optB88-vdW. That rate is an upper bound, and the pressure can be several powers of ten off, so any etching, onset or end of growth there is unsure. In rev-vdW-DF2 MoO2I2's dose is over 10,000 times its vapour pressure at 50 to 75 °C, so it would probably just condense there. The model doesn't let it, so any growth there may be false. In rev-vdW-DF2 at 300 to 650 °C the cycles leave over 1.5 units of adsorbed oxide on each nm². Its crowding is from DFT's layers, which from 5 or 6 units a nm² are two storeys of linked oxide, so a real face may go on oxidising. Those curves are unsure among O*, and any oxyhalides keep their footprints. Near or below the simulated amounts of O*, DFT's layers rebuild the face or react, so their saturation is unsure, and a real face may go on reacting.", "rev-vdW-DF2": 523.0, "r²SCAN+rVV10": 573.0, "optB88-vdW": 498.0}, {"member": "Mo(321)", "note": "None up to 923 K in r²SCAN+rVV10 and RPBE. In RPBE it may lie at a temperature above 673 K whose equations couldn't be integrated. In the model all sites are alike, and each fragment and top has the best place that was found, so on this face every site can act as the step's edge, and the terraces have no paths of their own. MoO3 leaves as fast as its vapour pressure in the model allows at 650 °C in rev-vdW-DF2. That rate is an upper bound, and the pressure can be several powers of ten off, so any etching, onset or end of growth there is unsure. In rev-vdW-DF2 MoO2I2's dose is over 10,000 times its vapour pressure at 50 to 75 °C, so it would probably just condense there. The model doesn't let it, so any growth there may be false. Near or below the simulated amounts of O*, DFT's layers rebuild the face or react, so their saturation is unsure, and a real face may go on reacting.", "rev-vdW-DF2": 523.0, "optB88-vdW": 523.0}], "agreement": {"margin": 25.0, "all methods": {"on_each_member's_sign": {"agree": 2, "disagree": 0}, "on_each_pair's_order": {"agree": 0, "disagree": 0, "too_close_to_tell": 1}}, "optB88-vdW against rev-vdW-DF2": {"on_each_member's_sign": {"agree": 2, "disagree": 0}, "on_each_pair's_order": {"agree": 0, "disagree": 0, "too_close_to_tell": 1}, "mean_difference": -12.5, "mean_absolute_difference_as_percent_of_the_mean_size": 2.4, "mean_absolute_difference_in_changes_between_members_as_percent_of_their_mean_size": null}}}, {"quantity": "the width of the film's window of self-limited growth up to 400 °C, in K (25 for each temperature in it)", "methods_and_checks": ["Our own mean-field simulations of thermal ALD on one face of the film, every 25 °C from 50 to 650 °C, with rate constants from plane-wave DFT: rev-vdW-DF2's structures and vibrations, and each functional's single points. Doses are 10 Pa of the precursor for 2 s and 100 Pa of each co-reactant for 10 s. optB88-vdW is close kin to rev-vdW-DF2, and RPBE has no dispersion, which can give a molecule a false barrier to landing. The model has only the film's own surface and buries free carbon only where a quantity says so, so it can miss the decomposition that ends a real window. It assumes that by-products never return, so that an uphill cycle can run, that a dose of Si or B limits itself, and that just one layer of a compound film can react in a cycle, and mixes freely. It also assumes that H and a co-reactant's own species don't crowd the precursor's, though in DFT's layers they do. Many windows rest on that, so a note gives rev-vdW-DF2's value with shared crowding where it differs. Each cycle has its own list of steps, whose choice can change a carbon-bearing precursor's growth hundreds of times, and decide whether there is any. A full layer can jam, since a step's products need their whole size in it, which can give a false lack of growth. Growth can be very sensitive to those sizes: making one residue 7% smaller cut one cycle's a hundredfold, and giving fragments that differ only in H their own sizes, in place of one, moved some onsets by over 200 K, in several functionals alike. Growth counts as the film's where it's near its composition, the precursor doesn't go on depositing with its residues, and no one foreign solid stays favoured, with over one atom a nm² of its foreign elements on the face, through all the doses (in unlimited growth, the precursor's) of the last cycle, or of most of the last ones where they swing. One usually is after some dose, so a real film may be impure. Growth doesn't count as self-limited where a longer dose of the precursor, or of a co-reactant with Al or Zn, was found to raise the deposit steeply, to several layers. All four functionals put every checked deposition from a halide, a carbonyl or RuO4 too far uphill, by about half of its enthalpy's mean size, so a lack of growth, or etching, may be false even where they agree. This model missed our pass mark against published processes (70% of each outcome right, and temperatures within 50 K, better than guessing their median and 75% in order). So did an earlier version, whose cases guided its changes. It ran at its own doses, on flat faces, and is fitted to no case, but wasn't built blind to any. Growth counted, self-limited or not, at any temperature that the paper tried, unless one foreign solid stayed favoured. The figures are rev-vdW-DF2's. Its new cases are too few for a pass. Of 6 processes that grew the metal, it grew it in 3, but all of those are just old cases with one more dose. In 6 that grew an oxide or a nitride, it grew no metal, but nothing else either. For 7 precursors, its temperatures of decomposition were a mean 219 K from the published ones (42% of the absolute temperature; +162 K with its sign), or 120 K (23%; +40 K) if their carbon can become graphite, against 85 K for guessing their median. Many of the published ones are only upper bounds, and one is disputed. On the old cases, which are no test of the changes, it grew the metal in 19 of the 24 that did (RPBE in 4, and rev-vdW-DF2 in 2 if every adsorbate crowds every other), and wrongly in 3 of the 11 that didn't. It was off by 78 K (16%; +58 K) in 18 lowest reported temperatures of growth, against 47 K for guessing, and by 267 K (50%; +255 K) in 8 of decomposition, or 126 K (24%; +37 K) with graphite, against 86 K. Temperatures outside 50 to 650 °C count as those ends, and without graphite 9 of the 15 precursors didn't decompose below 650 °C. Most of the processes that grew the metal burn the ligands of Ru, Rh or Ir, and none confirms the model's growth from a chloride, or of a silicide or an aluminide. The model also missed our pass mark on published processes for Co, Cu, Ni, Pt, W and four nitrides, with no silicide or aluminide among them. They were listed beforehand, but the model was then changed after runs on closely related cycles, and a few weren't calculated. In rev-vdW-DF2 it grew the metal in 13 of 15 that did (7 if every adsorbate crowds every other, and 4 in RPBE), though two of those were only a Cu precursor's own decomposition. The count stayed at 13 until more of nitrogen's steps were added, which made it 14, but that came after these results had been seen, so the gain is no test. It grew the metal in just 2 of 12 more that had been set aside as poorer tests. It grew a conducting nitride in 2 of 10 that did, and only from 450 °C. Of 28 that gave an oxide, another nitride or nothing, it wrongly grew the conductor in 11 (4 with that crowding), and nothing in 14. With O₂ or O₃ as the only co-reactant, all 12 processes of Co, Cu, Ni and W really gave oxides, but it gave the metal in 7. It was off by a mean 122 K (23% of the absolute temperature; +89 K with its sign) in 11 lowest reported temperatures of growth, most of all on the nitrides, against 79 K for guessing their median. In 11 temperatures of decomposition, many only bounds and none on Cu or Ni, it was off by 264 K (51%; +264 K), or 135 K (26%; +84 K) with graphite, against 66 K. Those figures count as 650 °C the 2 that didn't grow below that, and the 7 that didn't decompose (1 with graphite)."], "members": [{"member": "Mo(110)", "note": "In rev-vdW-DF2 MoO2I2's dose is over 10,000 times its vapour pressure at 50 to 75 °C, so it would probably just condense there. The model doesn't let it, so any growth there may be false. Near or below the simulated amounts of O*, DFT's layers rebuild the face or react, so their saturation is unsure, and a real face may go on reacting.", "rev-vdW-DF2": 0.0, "r²SCAN+rVV10": 0.0, "optB88-vdW": 0.0, "RPBE": 0.0}, {"member": "Mo(111)", "note": "MoO2 or MoO2I or MoO3 leaves as fast as its vapour pressure in the model allows at 500 to 550 and 625 to 650 °C in rev-vdW-DF2; 550 °C in r²SCAN+rVV10; 525 to 650 °C in optB88-vdW; 325 to 350 and 625 to 650 °C in RPBE. That rate is an upper bound, and the pressure can be several powers of ten off, so any etching, onset or end of growth there is unsure. In rev-vdW-DF2 MoO2I2's dose is over 10,000 times its vapour pressure at 50 to 75 °C, so it would probably just condense there. The model doesn't let it, so any growth there may be false. At 400 °C in r²SCAN+rVV10 the cycles don't settle, but swing, and their mean is given. Such swings need the model's uniform layer, and may not be real. Up to 400 °C the film is etched as MoO3 in only some functionals (325 to 400 °C in RPBE), so that may be their error. At 325 °C that gas's vapour pressure is about 1e-17 Pa in rev-vdW-DF2, 1e-21 Pa in r²SCAN+rVV10, 1e-19 Pa in optB88-vdW and 1e-6 Pa in RPBE. In rev-vdW-DF2 at 300 to 650 °C the cycles leave over 1.5 units of adsorbed oxide on each nm². Its crowding is from DFT's layers, which from 5 or 6 units a nm² are two storeys of linked oxide, so a real face may go on oxidising. Those curves are unsure among O*, and any oxyhalides keep their footprints. Near or below the simulated amounts of O*, DFT's layers rebuild the face or react, so their saturation is unsure, and a real face may go on reacting.", "rev-vdW-DF2": 0.0, "r²SCAN+rVV10": 0.0, "optB88-vdW": 0.0, "RPBE": 0.0}, {"member": "Mo(321)", "note": "In the model all sites are alike, and each fragment and top has the best place that was found, so on this face every site can act as the step's edge, and the terraces have no paths of their own. MoO3 leaves as fast as its vapour pressure in the model allows at 650 °C in rev-vdW-DF2; 350 °C in RPBE. That rate is an upper bound, and the pressure can be several powers of ten off, so any etching, onset or end of growth there is unsure. In rev-vdW-DF2 MoO2I2's dose is over 10,000 times its vapour pressure at 50 to 75 °C, so it would probably just condense there. The model doesn't let it, so any growth there may be false. Up to 400 °C the film is etched as MoO3 in only some functionals (350 °C in RPBE), so that may be their error. At 350 °C that gas's vapour pressure is about 1e-16 Pa in rev-vdW-DF2, 1e-20 Pa in r²SCAN+rVV10, 1e-17 Pa in optB88-vdW and 1e-5 Pa in RPBE. Near or below the simulated amounts of O*, DFT's layers rebuild the face or react, so their saturation is unsure, and a real face may go on reacting.", "rev-vdW-DF2": 0.0, "r²SCAN+rVV10": 0.0, "optB88-vdW": 0.0, "RPBE": 0.0}], "agreement": {"margin": 25.0, "all methods but RPBE": {"on_each_member's_sign": {"agree": 0, "disagree": 0, "too_close_to_tell": 3}, "on_each_pair's_order": {"agree": 0, "disagree": 0, "too_close_to_tell": 3}}, "all methods": {"on_each_member's_sign": {"agree": 0, "disagree": 0, "too_close_to_tell": 3}, "on_each_pair's_order": {"agree": 0, "disagree": 0, "too_close_to_tell": 3}}, "r²SCAN+rVV10 against rev-vdW-DF2": {"on_each_member's_sign": {"agree": 0, "disagree": 0, "too_close_to_tell": 3}, "on_each_pair's_order": {"agree": 0, "disagree": 0, "too_close_to_tell": 3}, "mean_difference": 0.0, "mean_absolute_difference_as_percent_of_the_mean_size": null, "mean_absolute_difference_in_changes_between_members_as_percent_of_their_mean_size": null}, "optB88-vdW against rev-vdW-DF2": {"on_each_member's_sign": {"agree": 0, "disagree": 0, "too_close_to_tell": 3}, "on_each_pair's_order": {"agree": 0, "disagree": 0, "too_close_to_tell": 3}, "mean_difference": 0.0, "mean_absolute_difference_as_percent_of_the_mean_size": null, "mean_absolute_difference_in_changes_between_members_as_percent_of_their_mean_size": null}, "RPBE against rev-vdW-DF2": {"on_each_member's_sign": {"agree": 0, "disagree": 0, "too_close_to_tell": 3}, "on_each_pair's_order": {"agree": 0, "disagree": 0, "too_close_to_tell": 3}, "mean_difference": 0.0, "mean_absolute_difference_as_percent_of_the_mean_size": null, "mean_absolute_difference_in_changes_between_members_as_percent_of_their_mean_size": null}}}]}